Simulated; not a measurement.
{"film": "amorphous In–Ga–Zn oxide (In:Ga:Zn = 3:1:2)", "defect": "one added O", "series": "Added O atoms in amorphous In–Ga–Zn oxide (In:Ga:Zn = 3:1:2), from site to site", "method": "Plane-wave PAW DFT in our DFT code, at the one k-point (¼, ¼, ¼) and at the film's own fixed lattice. r²SCAN found the structures, with the middle of a smooth cutoff at 330 eV in the searches and then at 540 eV. HSE06, DD-PBE0 and HISS are single points at those structures, at 510 eV. DD-PBE0 has 1/ε∞ = 0.26 of exact exchange, by the film's calculated ε∞, and HISS is a double range-separated hybrid. An even number of electrons was relaxed without spin, and then tested for a lower magnetic state in r²SCAN, but in the hybrids only at a peroxide's saddles with a narrow gap. \"HSE06, relaxed\" is no single point, but has each structure converged again in HSE06. At each charge DFT relaxed starting structures about the site. Where a first round of those gave a form of the wanted sort, with an even number of electrons, a learned potential proposed more. The lowest form of that sort was taken, which needn't be the lowest in the cell. Where hops were searched, it then settled, step by step, into any lower minimum that it reaches with its charge kept, either over less than 0.2 eV or, if that minimum is no hop away, by a way no higher than its lowest hop. The film wasn't annealed about it. At −2 the added O is an oxide ion like the rest, and is taken to be the one that is left over when all O are matched to the perfect film's sites by the least movement. At 0 two O are bonded, as a peroxide. The first starts lay within about 3.5 Å of the chosen O, and were followed wherever they relaxed to. The charge −1, which has one hole within 4.2 Å of the added O, was searched from their forms. A single hole counts as trapped if two atoms have at least 0.45 of its spin in r²SCAN, by Hirshfeld's moments. r²SCAN tends to spread a hole, and to distort the film too little about it. It may find none where a hybrid would, and the hybrids' single points may bind one too weakly. That, or a missed form, would make the correlation energy U too low. So a hole was also relaxed in HSE06 directly, with the metals pushed back from one O near the defect, and the spin set there. It began from r²SCAN's lowest minimum, or from the form with no hole, and r²SCAN's starts may include its result. In \"HSE06, relaxed\", levels and comparisons between sites take the lower of the two forms, unless that hole went over 4.2 Å away. Where it's over 0.1 eV the lower, those comparisons leave out the other methods' values that involve this charge, as a film's means always do. They leave out those values in every method where HSE06's hole didn't stay at the defect, and r²SCAN's lies over 0.2 eV above one that spread or went elsewhere. A hop moves the defect by over 1.5 Å, or changes which anions are bonded to each other. It keeps its charge all the way, and in r²SCAN has a barrier back of at least 0.15 eV. Ways on which the charge leaves for a band weren't aimed at, and don't count. An oxide ion often moves by pushing on the next, so any O within 3 Å of it may make that move. But where the spare's own place moves no more than 1.5 Å, it's called a rearrangement, and isn't ranked among the ion's hops. A peroxide's paths were searched without spin, so a lower one on which its two holes part would be missed. A hop's barrier is r²SCAN's highest saddle over the start, with no zero-point energy or correction for images. Where it has several, those within 0.1 eV of that one were tested too, and some lower ones, as where its prefactor is large. So was every saddle at which a peroxide's bond is over 1.6 Å long, or shared with a third O, as the hybrids raise those. Its rate adds the waiting time over any of them that lengthens the wait by a quarter or more in some method. An untested one may still be the slowest. A rate is along that one way, and counts no time in any minimum but the start. A hop's end may fall further. A single hop may be undone, so these aren't the activation energies of diffusion. Climbing-image nudged elastic bands (NEBs) ran towards the likeliest neighbouring minima. A saddle was sought at each hump, and any that converged was relaxed down both sides, until saddles, or NEBs with no hump, joined the two ends, or a few rounds had run. The lowest hops found are given, with each sort of end in turn. Rates are from harmonic transition-state theory with quantum modes and no thermal expansion, times Skodje and Truhlar's tunnelling factor for a parabolic barrier. A prefactor is one saddle's rate divided by exp(−barrier/kT), so it includes the zero-point energy, which the barrier leaves out. Every method's rate has r²SCAN's prefactor, in which any other mode within 15 cm⁻¹ of zero counts as 15. The modes are the whole cell's, at the lower cutoff. Structures and charges are r²SCAN's. A way that was still unjoined after a few rounds of NEBs was dropped, unless those put it under every joined hop, in which case more were run. In, Ga and Zn count as bonded to O, F or N within 2.65, 2.35 and 2.5 Å, and to Cl within 0.35 more. Two anions are bonded within 2.1 Å, or 2.3 with Cl. A metal's count of O leaves out an added O₂. Its bond to O is broken or made if it passes that length by 0.15 Å on both sides.", "film's_making": "The film is modelled by 7 cubic, periodic and stoichiometric cells of 168 atoms, with no surface and no hydrogen of their own. A learned potential cooled each from a melt, at 10 K/ps from 1,900 to 700 K, at no pressure. 1 more of this film's cells was dropped for beginning to crystallise. r²SCAN relaxed the cells to zero pressure, though a cube keeps a shear stress of about 1 GPa, and aged them: it put a vacancy (neutral, and +2) or a proton at each O, or a hydride beside each metal atom, relaxed, undid that and relaxed again, and kept any form that was over 0.04 eV lower with no O–O or metal–metal bond. A wider search can still find lower ones. A sputtered or ALD film isn't made so, and its structure may differ.", "known_errors": "At 14 sites of seven such defects in two compositions, r²SCAN's search was repeated with about twice the starts and paths. Two, of F and Cl in an O's place, found lower starts and hadn't ended. Of the others' 14 lowest barriers, eight stayed within 0.05 eV, and six fell, by 3 to 23%, so a lower hop is often missed. Converged again in cells four times as large, in r²SCAN at the lower cutoff, 13 barriers moved by 0.06 eV (root mean square; 4% of their mean), and one of them by about 20%. Another, which moves 26 atoms, didn't converge there. At the same structures, 94 r²SCAN barriers, none of them O₂'s, differed in VASP by 0.05 eV (root mean square; 4% of their mean), and the oxide ion's by 9%. Against the RPA at the same structures, 131 barriers of F, Cl, N₂ and the oxide ion differed by 8% in r²SCAN, 4% in HSE06, 5% in DD-PBE0 and 14% in HISS (root mean squares, over their mean of 1.3 eV). But 31 of a peroxide were on average 5% under the RPA's in r²SCAN, and 28% over it in HSE06, 33% in DD-PBE0 and 55% in HISS. These defects' prefactors weren't tested, and nor was the harmonic approximation.", "lab_check": "We know of no measured barrier or rate that is surely this defect's, so these values are unchecked.", "cell": {"atoms": "In36 Ga12 Zn24 O96", "side_Å": 13.04, "film's_density_g/cm³": 6.19}, "site": "cell 3, site 135, an O that was chosen at random, apart from its cell's others, though its defect then led to a lower form of the cell", "charges": [{"charge": "−2", "start": {"it_is": "an oxide ion", "its_anions": [{"atom": "O", "its_metals_(and_how_many_O_each_has)": "Zn at 1.93 Å (4 O), Ga at 1.98 Å (5 O), In at 2.08 Å (5 O)", "Bader_charge_e": -1.29}]}, "search": "43 relaxations at neighbouring places, 39 NEBs and 38 saddles, some of which may be the same", "hops": [{"hop": "the spare oxide ion moves on", "the_spare's_place_moves,_whichever_O_takes_it,_by_Å": 1.5, "saddles_on_the_way": 1, "film's_change": {"furthest_move": "O by 1.50 Å", "move_over_0.5_Å": "2 O and 2 Zn", "bonds_broken": "1 In–O, 1 Ga–O and 2 Zn–O", "bonds_made": "1 In–O and 2 Zn–O"}, "saddle": {"its_unstable_mode_moves_most": "O", "moving_O's_metals": "Zn at 1.86 Å (4 O), In at 2.02 Å (5 O)", "atoms_within_3.5_Å_of_the_moving_O_xyz": "O 0.00 0.00 0.00; Zn 1.49 -1.00 0.50; In -1.22 -0.53 -1.52; Ga -1.53 -2.09 1.41; O 0.26 -2.45 1.68; O -2.30 -1.94 -0.25; O 2.24 -2.13 -0.94; In 0.55 1.95 -2.57; O -2.95 0.71 -1.36; O 1.70 2.73 -1.04; O 2.38 -0.61 2.34; O -0.78 0.50 -3.32; O -0.45 -2.16 -2.66", "imaginary_wavenumber_cm⁻¹": 97}, "end": {"it_is": "an oxide ion", "its_anions": [{"atom": "O", "its_metals_(and_how_many_O_each_has)": "Zn at 1.94 Å (4 O), In at 2.05 Å (5 O), In at 2.27 Å (6 O)", "Bader_charge_e": -1.29}]}, "end_over_the_start_eV": {"r²SCAN": 0.03, "HSE06": 0.08, "DD-PBE0": 0.08, "HISS": 0.07, "HSE06, relaxed": 0.06}, "barrier_eV": {"r²SCAN": 0.34, "HSE06": 0.37, "DD-PBE0": 0.37, "HISS": 0.39, "HSE06, relaxed": 0.37}, "barrier's_range_across_methods": {"eV": 0.04, "percent_of_their_mean": 12}, "repeats": [{"method": "Exact exchange with RPA correlation in our DFT code, on r²SCAN's orbitals, with a screening cutoff of 200 eV and at the same k-point and structures. The program warns of so coarse a mesh, but in one InGaZnO₄ cell a 2×2×2 one moved a level and two barriers of vacancies or H by under 0.01 eV (about 1% of a barrier).", "barrier_eV": 0.37}], "zero-point_change_eV": -0.03, "rates": {"100 °C": {"prefactor_THz": 31.0, "log10_of_the_rate_per_second": {"r²SCAN": 8.9, "HSE06": 8.5, "DD-PBE0": 8.4, "HISS": 8.3, "HSE06, relaxed": 8.5}, "range_in_decades": 0.6}, "250 °C": {"prefactor_THz": 30.0, "log10_of_the_rate_per_second": {"r²SCAN": 10.2, "HSE06": 9.9, "DD-PBE0": 9.9, "HISS": 9.8, "HSE06, relaxed": 9.9}, "range_in_decades": 0.4}, "400 °C": {"prefactor_THz": 30.0, "log10_of_the_rate_per_second": {"r²SCAN": 10.9, "HSE06": 10.7, "DD-PBE0": 10.7, "HISS": 10.6, "HSE06, relaxed": 10.7}, "range_in_decades": 0.3}}}, {"hop": "the spare oxide ion moves on", "the_spare's_place_moves,_whichever_O_takes_it,_by_Å": 3.11, "saddles_on_the_way": 2, "film's_change": {"furthest_move": "O by 2.07 Å", "move_over_0.5_Å": "7 O, 2 In and 4 Zn", "bonds_broken": "4 In–O and 4 Zn–O", "bonds_made": "3 In–O and 5 Zn–O"}, "saddle": {"its_unstable_mode_moves_most": "O", "moving_O's_metals": "Ga at 1.92 Å (5 O), Zn at 1.98 Å (4 O), In at 2.06 Å (5 O)", "atoms_within_3.5_Å_of_the_moving_O_xyz": "O 0.00 0.00 0.00; Ga -1.48 1.21 0.17; Zn 1.21 1.40 -0.71; In 1.23 -1.64 0.18; O -0.02 2.46 0.33; O -2.47 -0.18 0.98; O 2.77 -0.10 0.43; In 0.94 1.65 2.09; O 0.73 -2.09 -1.83; O 0.12 -2.35 1.82; In -1.38 -1.00 2.56; O -2.36 1.48 -1.47; Zn -1.12 -2.20 -2.19; O 2.16 1.03 -2.29; O 0.10 0.26 3.37", "imaginary_wavenumber_cm⁻¹": 121}, "end": {"it_is": "an oxide ion", "its_anions": [{"atom": "O", "its_metals_(and_how_many_O_each_has)": "Ga at 2.03 Å (5 O), Zn at 2.04 Å (4 O), Zn at 2.05 Å (5 O), In at 2.26 Å (5 O)", "Bader_charge_e": -1.31}]}, "end_over_the_start_eV": {"r²SCAN": 1.0, "HSE06": 1.15, "DD-PBE0": 1.16, "HISS": 1.31, "HSE06, relaxed": 1.15}, "barrier_eV": {"r²SCAN": 1.71, "HSE06": 1.89, "DD-PBE0": 1.9, "HISS": 2.16, "HSE06, relaxed": 1.89}, "barrier's_range_across_methods": {"eV": 0.45, "percent_of_their_mean": 23}, "zero-point_change_eV": -0.09, "rates": {"100 °C": {"prefactor_THz": 5900.0, "log10_of_the_rate_per_second": {"r²SCAN": -7.3, "HSE06": -9.8, "DD-PBE0": -9.9, "HISS": -13.4, "HSE06, relaxed": -9.7}, "range_in_decades": 6.0}, "250 °C": {"prefactor_THz": 4500.0, "log10_of_the_rate_per_second": {"r²SCAN": -0.8, "HSE06": -2.6, "DD-PBE0": -2.7, "HISS": -5.1, "HSE06, relaxed": -2.5}, "range_in_decades": 4.3}, "400 °C": {"prefactor_THz": 4000.0, "log10_of_the_rate_per_second": {"r²SCAN": 2.8, "HSE06": 1.4, "DD-PBE0": 1.3, "HISS": -0.6, "HSE06, relaxed": 1.5}, "range_in_decades": 3.4}}, "notes": ["Its prefactor is unusually large, as the modes are much softer at the saddle. The harmonic rate may be too high, or another of its saddles may limit it.", "Much of the cell rearranges on the way, so its barrier and prefactor may depend strongly on the cell's size."]}], "notes": ["While its hops were searched, it settled 0.15 eV under the first search's lowest form, in r²SCAN, and they start from there."]}, {"charge": "0", "start": {"it_is": "a peroxide ion", "bonds": ["O–O at 1.477 Å"], "its_anions": [{"atom": "O", "its_metals_(and_how_many_O_each_has)": "Zn at 1.93 Å (5 O), In at 2.44 Å (6 O)", "Bader_charge_e": -0.67}, {"atom": "O", "its_metals_(and_how_many_O_each_has)": "In at 2.27 Å (6 O), In at 2.31 Å (5 O), In at 2.32 Å (6 O)", "Bader_charge_e": -0.74}]}, "search": "36 relaxations at neighbouring places, 20 NEBs and 25 saddles, some of which may be the same", "hops": [{"hop": "the O–O bond passes to another pair of O", "saddles_on_the_way": 2, "film's_change": {"furthest_move": "O by 2.00 Å", "move_over_0.5_Å": "3 O", "bonds_broken": "3 In–O and 1 Zn–O", "bonds_made": "1 In–O, 1 Ga–O and 1 Zn–O"}, "saddle": {"its_unstable_mode_moves_most": "O", "bonds": ["O–O at 1.818 Å", "O–O at 2.074 Å"], "its_anions": [{"atom": "O", "its_metals_(and_how_many_O_each_has)": "Ga at 1.84 Å (4 O), In at 2.17 Å (6 O), In at 2.47 Å (6 O)"}, {"atom": "O", "its_metals_(and_how_many_O_each_has)": "In at 2.20 Å (6 O), Zn at 2.26 Å (6 O), In at 2.31 Å (6 O)", "Bader_charge_e": -0.7}, {"atom": "O", "its_metals_(and_how_many_O_each_has)": "Zn at 1.97 Å (6 O), In at 2.11 Å (5 O), In at 2.12 Å (5 O)", "Bader_charge_e": -1.11}], "moving_O's_metals": "In at 2.20 Å (6 O), Zn at 2.26 Å (6 O), In at 2.31 Å (6 O)", "atoms_within_3.5_Å_of_the_moving_O_xyz": "O 0.00 0.00 0.00; O 1.61 -0.18 -0.81; O -1.95 0.21 0.69; In -0.31 0.73 -2.06; Zn -0.95 -1.17 1.69; In 1.67 1.49 0.58; Ga 1.63 -1.87 -0.06; O 0.62 2.35 -1.17; O 0.69 -2.29 1.45; O -1.08 -1.16 -2.51; O -2.00 -2.44 -0.04; Ga -0.94 -2.70 -1.46; O -0.09 0.07 3.31; O 0.88 -2.94 -1.36; O 2.80 0.21 2.01; In -3.31 -0.79 -0.58", "imaginary_wavenumber_cm⁻¹": 242}, "end": {"it_is": "a peroxide ion", "bonds": ["O–O at 1.577 Å"], "its_anions": [{"atom": "O", "its_metals_(and_how_many_O_each_has)": "Ga at 1.93 Å (5 O), In at 2.27 Å (6 O)", "Bader_charge_e": -0.73}, {"atom": "O", "its_metals_(and_how_many_O_each_has)": "Ga at 2.02 Å (5 O), In at 2.19 Å (5 O), In at 2.23 Å (6 O)", "Bader_charge_e": -0.76}]}, "end_over_the_start_eV": {"r²SCAN": 0.68, "HSE06": 0.65, "HISS": 0.61, "HSE06, relaxed": 0.63}, "barrier_eV": {"r²SCAN": 0.85, "HSE06": 1.1, "DD-PBE0": 1.13, "HISS": 1.29, "HSE06, relaxed": 1.11}, "barrier's_range_across_methods": {"eV": 0.44, "percent_of_their_mean": 40}, "repeats": [{"method": "Exact exchange with RPA correlation in our DFT code, on r²SCAN's orbitals, with a screening cutoff of 200 eV and at the same k-point and structures. The program warns of so coarse a mesh, but in one InGaZnO₄ cell a 2×2×2 one moved a level and two barriers of vacancies or H by under 0.01 eV (about 1% of a barrier).", "barrier_eV": 0.73}], "zero-point_change_eV": -0.02, "rates": {"100 °C": {"prefactor_THz": 19.0, "log10_of_the_rate_per_second": {"r²SCAN": 1.8, "HSE06": -1.6, "DD-PBE0": -1.9, "HISS": -4.2, "HSE06, relaxed": -1.8}, "range_in_decades": 6.0}, "250 °C": {"prefactor_THz": 17.0, "log10_of_the_rate_per_second": {"r²SCAN": 5.0, "HSE06": 2.6, "DD-PBE0": 2.4, "HISS": 0.8, "HSE06, relaxed": 2.5}, "range_in_decades": 4.2}, "400 °C": {"prefactor_THz": 17.0, "log10_of_the_rate_per_second": {"r²SCAN": 6.9, "HSE06": 5.0, "DD-PBE0": 4.8, "HISS": 3.6, "HSE06, relaxed": 4.9}, "range_in_decades": 3.3}}}], "barriers_of_the_other_hops_that_were_found,_in_r²SCAN_at_the_lower_cutoff_eV": [0.9, 0.97, 1.1, 1.26, 1.55, 1.7, 2.07], "notes": ["In r²SCAN, HSE06, DD-PBE0, HISS and relaxed HSE06, another charge's lowest form lies under the top of every hop that was found, so it may sooner change its charge in a film that has free electrons. Doing so in place may take more."]}], "note_on_the_runs": "A run of rough relaxations has up to four, with the time of all and the steps of the longest.", "run_times": ["rough r²SCAN relaxations of a search, in our DFT code, 21 runs (169 atoms): 239 to 2,451 s each on 4 vCPUs (AMD EPYC, Intel Xeon).", "rough r²SCAN bands, with their saddles and descents, in our DFT code, 59 runs (169 atoms): 181 to 6,812 s each on 4 vCPUs (AMD EPYC, Intel Xeon).", "r²SCAN saddle search and single point, in our DFT code, 3 runs (169 atoms): 260 to 678 s each on 8 vCPUs (AMD EPYC, Intel Xeon).", "single points in HSE06, DD-PBE0, HISS, with the search for lower states, in our DFT code, 4 runs (169 atoms): 1,000 to 1,315 s each on 16 vCPUs (AMD EPYC, Intel Xeon).", "HSE06 saddle search and single point, in our DFT code, 3 runs (169 atoms): 820 to 1,967 s each on 16 vCPUs (AMD EPYC, Intel Xeon).", "r²SCAN relaxation and single point, in our DFT code, 3 runs (169 atoms): 229 to 569 s each on 8 vCPUs (AMD EPYC, Intel Xeon).", "HSE06 relaxation and single point, in our DFT code (169 atoms): 1,089 s on 16 vCPUs (Intel Xeon).", "the whole cell's rough r²SCAN force constants, by finite differences, in our DFT code, 3 runs (169 atoms): 12,136 to 14,876 s each on 4 vCPUs (AMD EPYC).", "single point with r²SCAN, then the RPA, in our DFT code, 4 runs (169 atoms): 99 to 108 s each on one H100.", "single points in HSE06, DD-PBE0, HISS, with the search for lower states, in our DFT code, 2 runs (169 atoms): 51 to 72 s each on one H100.", "HSE06 relaxation and single point, in our DFT code, 2 runs (169 atoms): 24 to 36 s each on one H100.", "the whole cell's rough r²SCAN force constants, by finite differences, in our DFT code, 2 runs (169 atoms): 195 to 198 s each on one H100."]}